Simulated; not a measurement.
{"series": "Pairs of vanadium on a site of Si with a defect on a site of C in 4H-SiC, at the charge -1", "what_changes": "the partner", "about": "These values are gathered from the members' own records, and the series may have further members that aren't given here. A pair of members is compared in the methods that have both. The methods disagree on it if two put it in opposite orders, each by more than any stated margin, and it's otherwise too close to tell if one is within that margin. Signs are counted likewise. A percentage is null where the mean size is within the margin. Agreement between methods doesn't show that they're right.", "quantities": [{"quantity": "the relaxation volume with the Fermi level tied to the valence band's edge, in Å³", "methods_and_checks": ["Plane-wave PAW DFT, from supercells' stresses, with each method on its own lattice. Against measurements, and as a share of their mean size, HSE06 missed the volumes of 12 dopants in Si, Ge, GaAs and diamond by 20% on average, the pressure shifts of 16 levels in Si, Ge, GaAs and InP by 19%, and the traceless dipoles of 6 defects in Si and diamond by 26%, with every clear sign right. Most of those levels' shifts are largely the band's own. No other host was checked, and so no oxide or nitride."], "members": [{"member": "B on a site of C", "HSE06": 8.3, "DD-r²SCAN": 8.5, "r²SCAN": 8.3}, {"member": "F on a site of C", "HSE06": 9.8, "DD-r²SCAN": 10.1, "r²SCAN": 9.9}, {"member": "Si on a site of C", "HSE06": 18.2, "DD-r²SCAN": 18.6, "r²SCAN": 18.2}, {"member": "a vacancy of C", "HSE06": -1.3, "r²SCAN": -1.1, "HSEsol": -1.8}], "agreement": {"margin": 0.7, "all methods": {"on_each_member's_sign": {"agree": 4, "disagree": 0}, "on_each_pair's_order": {"agree": 6, "disagree": 0}}, "r²SCAN against HSE06": {"on_each_member's_sign": {"agree": 4, "disagree": 0}, "on_each_pair's_order": {"agree": 6, "disagree": 0}, "mean_difference": 0.075, "mean_absolute_difference_as_percent_of_the_mean_size": 0.8, "mean_absolute_difference_in_changes_between_members_as_percent_of_their_mean_size": 1.2}, "DD-r²SCAN against HSE06": {"on_each_member's_sign": {"agree": 3, "disagree": 0}, "on_each_pair's_order": {"agree": 3, "disagree": 0}, "mean_difference": 0.3, "mean_absolute_difference_as_percent_of_the_mean_size": 2.5, "mean_absolute_difference_in_changes_between_members_as_percent_of_their_mean_size": 2.0}}}]}